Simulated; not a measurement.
{"formula": "Sc2GaN", "space_group": "R-3m", "property": "orbital make-up of the electronic states", "method": {"name": "r²SCAN, with Löwdin's projections of the states", "program": "our DFT code", "known_error": "In our tests on 61 crystals, our DFT code and VASP agreed within 0.05 eV on a centre and 1 point on a share nine times in ten, but another choice of orbitals often changes a share by 10 to 60% of itself, and typically moves a centre by 0.1 eV, or by 0.3 for an early metal's d and 0.7 for a metal's p."}, "notes": ["Our DFT code projects the states on free atoms' orbitals, made orthogonal by Löwdin's method, and our own script averages over energy, so counts and shares are approximate.", "A shell's centre is the mean energy of the middle 80% of its filled states, over all its element's atoms, and its marks are the means around their 10% and 90% points. Its count includes its share of the bonds, so a formally empty shell has one too.", "What a shell has below the lowest energy that is counted, as in the 2s bands of N, O and F, is left out, so its count can be short.", "Energies are from the Fermi level, and states are counted down to −12 eV, or −17 for Ga 4s. A shell may have gaps between its marks, so its centre is a mean and needn't be a level. Weight in a distant band can pull a mark far out, and the centre too.", "Densities of states are of both spins, and are converged to about 5%, except beside narrow peaks and in dips. Those at the Fermi level are averaged over about 0.1 eV, so beside a steep edge they take in its tail.", "The rest of the states lies in shells that aren't named, such as most elements' outer s, or in no orbital, as between the atoms. Most metals' empty p shells aren't projected on, so their neighbours' counts and shares take in part of that weight.", "The d shell of Sc is wide enough to take in part of the neighbours' states, so its weight in the filled states and at the Fermi level can be too high."], "structure": {"cell": {"a": 3.225, "c": 20.847}, "sites": [["Sc", "6c", 0, 0, 0.2258], ["Ga", "3a", 0, 0, 0], ["N", "3b", 0, 0, 0.5]], "relaxed_in": "r²SCAN", "starting_structure": "a guess, made by putting other elements into a known structure and scaling its cell"}, "values": {"filled_shells": {"Sc 3d": {"electrons_per_atom": 1.6, "centre_eV": -2.54, "lower_mark_eV": -5.0, "upper_mark_eV": -0.3}, "Ga 4s": {"electrons_per_atom": 1.3, "centre_eV": -5.8, "lower_mark_eV": -8.2, "upper_mark_eV": -2.9}, "Ga 4p": {"electrons_per_atom": 2.3, "centre_eV": -2.01, "lower_mark_eV": -6.2, "upper_mark_eV": -0.6}, "N 2p": {"electrons_per_atom": 4.2, "centre_eV": -4.08, "lower_mark_eV": -5.0, "upper_mark_eV": -3.3}}, "states_at_the_fermi_level_per_eV_per_atom": 0.46, "mean_states_per_eV_per_atom_in_ranges_from_the_fermi_level": {"−1.5 to 0 eV": 0.48, "−0.3 to 0 eV": 0.42, "0 to 0.3 eV": 0.45, "0 to 1.5 eV": 0.37}, "shares_at_the_fermi_level_percent": {"Sc 3d": 75, "Ga 4p": 18, "N 2p": 2, "Ga 4s": 1, "the rest": 3}, "states_at_the_fermi_level_per_eV_per_atom_of_its_element": {"Sc 3d": 0.69, "Ga 4s": 0.028, "Ga 4p": 0.34, "N 2p": 0.036}}, "ground_state": {"method": "r²SCAN", "program": "our DFT code", "energy_above_hull_meV_per_atom": 86, "magnetic_order": "none"}, "notes_on_the_results": {"notes": ["Within 1.5 eV of the Fermi level the density of states, per eV and atom and averaged over about 0.1 eV, is highest (0.68) at −0.90 eV. It stays above half of that from −1.73 to −0.63 eV. Within 1.5 eV of the Fermi level it is lowest (0.24) at +0.80 eV."]}, "run_times": {"this_property": ["Our DFT code, r²SCAN single point with density of states (4 atoms, 13×13×13 k-mesh, 24×24×24 k-mesh for the density of states): 13 s on 16 vCPUs (AMD EPYC)."]}}